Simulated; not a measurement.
{"material": "Fm-3m HgF₂(111) on I4/mmm Sr₄P₂O(001)", "family": "junctions of semiconductors and insulators", "design": {"substrate": "Sr4P2O", "film": "HgF2", "fit": 1}, "method": "Our DFT code. r²SCAN+rVV10 with PAW at 480 eV and a dipole correction, on two stoichiometric slabs that meet at one interface, in vacuum. A metal's slab is about 12 Å thick, and another's about 18 to 22 Å, or less in the densest crystals. The learned potential PET-MAD, with D3, thins the strained film, relaxes each slab's far face, and searches the placings of a few stored endings. It moves a magnetic metal, and some other magnets, only as a whole, and those thin as a usual metal does. For up to three pairs of endings, DFT then relaxes up to 6 Å on each side of the interface, with the rest of the film rigid, and the same atoms of each slab alone. The values are those of the pair with the highest work of separation less the cost of its two cuts, which is the potential's less what the bare slabs gain in DFT. Band edges are the unstrained bulk crystals' in HSE06, plus spin–orbit shifts from r²SCAN in VASP where an element is as heavy as Cu (in a magnet, only with Se, Br, Te or I). They are lined up by the atoms' potentials in each slab's middle, and followed to the interface along any field there. Where a metal's carriers enter r²SCAN's own bands, they are read just behind the relaxed atoms. The crystals were relaxed once beforehand in VASP's r²SCAN+rVV10, and PET-MAD ranked their faces.", "check_against_measurements": {"summary": "The valence offsets were compared with published measurements on 103 pairs, whatever face was measured, and the conduction offsets on 40, many of them derived from measured gaps. They were 0.91 and 0.93 eV off (root mean square). Half of the valence offsets were within 0.38 eV, but 19 missed by over 1 eV, and the worst by 3.9 eV. Sorted afterwards, those with a face that is said to be made neutral by a partly filled plane, or with a warning of a field, did no better than predicting no change, and those with a gap of over 6 eV were about 1.2 eV off. The work and the dipole are unchecked. About a fifth of the library was added after this comparison: most of its magnets, ordered alloys and semimetals, every crystal of over 24 atoms, and those with Pr, Nd or a noble gas.", "properties": {"valence offset": {"bar": "missed, with a mean error in a change of 0.92 eV, against a bar of 0.35 and 1.76 for predicting no change", "least_change_taken_as_resolved": "0.95 eV"}, "conduction offset": {"bar": "missed, with a mean error in a change of 0.70 eV, against a bar of 0.35 and 1.42 for predicting no change", "least_change_taken_as_resolved": "0.95 eV"}}}, "known_limit": "Our DFT code often warns that a k-mesh, which is shifted off Γ, lacks the crystal's symmetry. For 107 bulk crystals with that warning, the HSE06 gaps were within 0.1 eV of VASP's. Its effect on the slabs is untested.", "no_result": "In the learned potential PET-MAD the two crystals' atoms mix at once, so the search found no abrupt interface.", "run_times": ["HSE06 band edges of a bulk crystal in our DFT code, 2 runs (3 to 7 atoms): 7 to 9 s each on 16 vCPUs (AMD EPYC).", "r²SCAN+rVV10 potentials and edges of a bulk crystal in our DFT code, 2 runs (3 to 7 atoms): 5 to 6 s each on 16 vCPUs (AMD EPYC)."]}